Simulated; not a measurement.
{"reaction": "Ru(tmm)(CO)2 + H2O → RuH(tmm)(OH)(CO)2", "what": "Oxidative addition in the gas: the metal inserts into the O–H bond of H2O.", "abbreviations": {"tmm": "trimethylenemethane, C4H6"}, "about": "One reaction of two uncharged molecules in the gas. The first is a precursor for atomic layer or chemical vapour deposition, a fragment of one or the product of its earlier exchanges, and the other a co-reactant, etchant, by-product or radical that it may meet. Such reactions run where doses overlap, and are only analogues of those on a surface. The reaction was listed by rule, so the same pair may react faster in another way, and its molecules may never have been made. Each is taken as a monomer, though some, such as BH3 and many of Al's, dimerise. Formulas show which atoms are joined, and no multiple bonds.", "method": {"program": "PySCF 2.15.1, in Gaussian basis sets with density fitting. Elements beyond Kr have scalar-relativistic core potentials, and lighter ones no relativity.", "search": "The learned potential OrbMol-v2 searched each molecule's shapes, conformers and spins. It sought the path from random guesses with the bonds half made, and by drawing the free molecules together, and followed each saddle down on both sides. Isomers of one complex are taken to interconvert freely.", "structures": "The lowest few forms of each molecule and the lowest path's saddles were relaxed in ωB97X-D3(BJ), in def2-TZVP with def2-SVP on C and H. So were that path's intermediates, and the reactants' complex and the deepest one where the potential binds them by over 34 kJ/mol, in one whole spin. That functional also gave the harmonic vibrations (by finite differences), the dipoles, the Mayer bond orders and the Hirshfeld charges, whose free atoms are spherical, spin-restricted Hartree–Fock ones."}, "no_result": "No minimum was found in which RuH(tmm)(OH)(CO)2 stays as it's written. In ωB97X-D3(BJ) the lowest of its 2 starts relaxed to a form in which a new C–H bond has formed and a ligand has left the Ru. So no path was sought.", "run_times": ["search over shapes, conformers and spins, with the learned potential OrbMol-v2, 3 runs (3 to 18 atoms): 13 to 144 s each on 4 vCPUs (AMD EPYC, Intel Xeon).", "ωB97X-D3(BJ) relaxations and vibrations, and single points in four functionals, in PySCF, 2 runs (15 to 18 atoms): 865 to 1,134 s each on 8 vCPUs (AMD EPYC).", "ωB97X-D3(BJ) relaxations and vibrations, and single points in four functionals, in PySCF (3 atoms): 18 s on 4 vCPUs (AMD EPYC)."]}